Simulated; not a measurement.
{"series": "Ni3Si (L12) with any excess held in solution", "what_changes": "the composition", "about": "These values are gathered from the members' own records, and the series may have further members that aren't given here. A pair of members is compared in the methods that have both. The methods disagree on it if two put it in opposite orders, each by more than any stated margin, and it's otherwise too close to tell if one is within that margin. Signs are counted likewise. A percentage is null where the mean size is within the margin. Agreement between methods doesn't show that they're right.", "quantities": [{"quantity": "the activation energy for carrying Ni through the bulk, in the direction where it's least, in eV", "methods_and_checks": ["Plane-wave DFT, on the structures of each member's meta-GGA, which began from a learned potential's search. PBEsol and RPBE are single points. An activation energy is the slope of the net transport's Arrhenius plot at 300 °C, with dilute defects in equilibrium, and includes their formation. In a compound a tracer's can be lower. This method missed its lab check. The main method differed from the measured values of 12 energies of vacancies' formation and migration by 12% on average; 5 elements' activation energies of self-diffusion by 3% on average; 5 elements' diffusion coefficients at high temperatures by a factor of 6.9 on average (all too low); 7 tracers' activation energies in compounds by 27% on average (5 too high); and 4 tracers' diffusion coefficients in compounds by a factor of 110 on average (all too low). Those are in Al, Co, Cu, Mo, MoSi2, Ni2Si, Ni3Al, NiAl, TiAl and W, and we found no firm value for Ru, Rh or Ir. Only the compounds' tracers were outside our limits. Compounds were taken as exactly stoichiometric, though a slight excess of one element can move their energies by more than these misses."], "members": [{"member": "0.2 at.% more Si", "note": "Among the single defects, which set the chemical potentials: The search found other magnetic states, lower by up to 0.41 eV in r²SCAN and 0.11 eV in RPBE. Their energies are used, but their structures weren't relaxed again. r²SCAN tends to overstate metals' magnetism.", "r²SCAN": 2.32, "PBEsol": 2.34, "RPBE": 2.02}, {"member": "stoichiometric", "note": "Among the single defects, which set the chemical potentials: The search found other magnetic states, lower by up to 0.41 eV in r²SCAN and 0.11 eV in RPBE. Their energies are used, but their structures weren't relaxed again. r²SCAN tends to overstate metals' magnetism.", "r²SCAN": 2.58, "PBEsol": 2.74, "RPBE": 2.3}, {"member": "0.2 at.% more Ni", "note": "For the Ni antisite with a vacancy: The search found other magnetic states, lower by up to 0.84 eV in r²SCAN, 0.13 eV in PBEsol and 0.23 eV in RPBE. Their energies are used, but their structures weren't relaxed again. r²SCAN tends to overstate metals' magnetism. Among the single defects, which set the chemical potentials: The search found other magnetic states, lower by up to 0.41 eV in r²SCAN and 0.11 eV in RPBE. Their energies are used, but their structures weren't relaxed again. r²SCAN tends to overstate metals' magnetism.", "r²SCAN": 2.83, "PBEsol": 3.04, "RPBE": 2.56}], "agreement": {"margin": 0.05, "all methods": {"on_each_member's_sign": {"agree": 3, "disagree": 0}, "on_each_pair's_order": {"agree": 3, "disagree": 0}}, "PBEsol against r²SCAN": {"on_each_member's_sign": {"agree": 3, "disagree": 0}, "on_each_pair's_order": {"agree": 3, "disagree": 0}, "mean_difference": 0.13, "mean_absolute_difference_as_percent_of_the_mean_size": 5.0, "mean_absolute_difference_in_changes_between_members_as_percent_of_their_mean_size": 37.3}, "RPBE against r²SCAN": {"on_each_member's_sign": {"agree": 3, "disagree": 0}, "on_each_pair's_order": {"agree": 3, "disagree": 0}, "mean_difference": -0.283, "mean_absolute_difference_as_percent_of_the_mean_size": 11.0, "mean_absolute_difference_in_changes_between_members_as_percent_of_their_mean_size": 5.9}}}, {"quantity": "the activation energy for carrying Si through the bulk, in the direction where it's least, in eV", "methods_and_checks": ["Plane-wave DFT, on the structures of each member's meta-GGA, which began from a learned potential's search. PBEsol and RPBE are single points. An activation energy is the slope of the net transport's Arrhenius plot at 300 °C, with dilute defects in equilibrium, and includes their formation. In a compound a tracer's can be lower. This method missed its lab check. The main method differed from the measured values of 12 energies of vacancies' formation and migration by 12% on average; 5 elements' activation energies of self-diffusion by 3% on average; 5 elements' diffusion coefficients at high temperatures by a factor of 6.9 on average (all too low); 7 tracers' activation energies in compounds by 27% on average (5 too high); and 4 tracers' diffusion coefficients in compounds by a factor of 110 on average (all too low). Those are in Al, Co, Cu, Mo, MoSi2, Ni2Si, Ni3Al, NiAl, TiAl and W, and we found no firm value for Ru, Rh or Ir. Only the compounds' tracers were outside our limits. Compounds were taken as exactly stoichiometric, though a slight excess of one element can move their energies by more than these misses."], "members": [{"member": "0.2 at.% more Si", "note": "Among the single defects, which set the chemical potentials: The search found other magnetic states, lower by up to 0.41 eV in r²SCAN and 0.11 eV in RPBE. Their energies are used, but their structures weren't relaxed again. r²SCAN tends to overstate metals' magnetism.", "r²SCAN": 2.21, "PBEsol": 2.18, "RPBE": 1.89}, {"member": "stoichiometric", "note": "Among the single defects, which set the chemical potentials: The search found other magnetic states, lower by up to 0.41 eV in r²SCAN and 0.11 eV in RPBE. Their energies are used, but their structures weren't relaxed again. r²SCAN tends to overstate metals' magnetism.", "r²SCAN": 3.45, "PBEsol": 3.66, "RPBE": 3.19}, {"member": "0.2 at.% more Ni", "note": "For the Ni antisite with a vacancy: The search found other magnetic states, lower by up to 0.84 eV in r²SCAN, 0.13 eV in PBEsol and 0.23 eV in RPBE. Their energies are used, but their structures weren't relaxed again. r²SCAN tends to overstate metals' magnetism. Among the single defects, which set the chemical potentials: The search found other magnetic states, lower by up to 0.41 eV in r²SCAN and 0.11 eV in RPBE. Their energies are used, but their structures weren't relaxed again. r²SCAN tends to overstate metals' magnetism.", "r²SCAN": 3.27, "PBEsol": 3.3, "RPBE": 2.8}], "agreement": {"margin": 0.05, "all methods": {"on_each_member's_sign": {"agree": 3, "disagree": 0}, "on_each_pair's_order": {"agree": 3, "disagree": 0}}, "PBEsol against r²SCAN": {"on_each_member's_sign": {"agree": 3, "disagree": 0}, "on_each_pair's_order": {"agree": 3, "disagree": 0}, "mean_difference": 0.07, "mean_absolute_difference_as_percent_of_the_mean_size": 3.0, "mean_absolute_difference_in_changes_between_members_as_percent_of_their_mean_size": 19.4}, "RPBE against r²SCAN": {"on_each_member's_sign": {"agree": 3, "disagree": 0}, "on_each_pair's_order": {"agree": 3, "disagree": 0}, "mean_difference": -0.35, "mean_absolute_difference_as_percent_of_the_mean_size": 11.8, "mean_absolute_difference_in_changes_between_members_as_percent_of_their_mean_size": 16.9}}}, {"quantity": "the activation energy for carrying whole formula units through the bulk, in the direction where it's least, in eV", "methods_and_checks": ["Plane-wave DFT, on the structures of each member's meta-GGA, which began from a learned potential's search. PBEsol and RPBE are single points. An activation energy is the slope of the net transport's Arrhenius plot at 300 °C, with dilute defects in equilibrium, and includes their formation. In a compound a tracer's can be lower. This method missed its lab check. The main method differed from the measured values of 12 energies of vacancies' formation and migration by 12% on average; 5 elements' activation energies of self-diffusion by 3% on average; 5 elements' diffusion coefficients at high temperatures by a factor of 6.9 on average (all too low); 7 tracers' activation energies in compounds by 27% on average (5 too high); and 4 tracers' diffusion coefficients in compounds by a factor of 110 on average (all too low). Those are in Al, Co, Cu, Mo, MoSi2, Ni2Si, Ni3Al, NiAl, TiAl and W, and we found no firm value for Ru, Rh or Ir. Only the compounds' tracers were outside our limits. Compounds were taken as exactly stoichiometric, though a slight excess of one element can move their energies by more than these misses."], "members": [{"member": "0.2 at.% more Si", "note": "Among the single defects, which set the chemical potentials: The search found other magnetic states, lower by up to 0.41 eV in r²SCAN and 0.11 eV in RPBE. Their energies are used, but their structures weren't relaxed again. r²SCAN tends to overstate metals' magnetism.", "r²SCAN": 2.24, "PBEsol": 2.4, "RPBE": 1.96}, {"member": "stoichiometric", "note": "Among the single defects, which set the chemical potentials: The search found other magnetic states, lower by up to 0.41 eV in r²SCAN and 0.11 eV in RPBE. Their energies are used, but their structures weren't relaxed again. r²SCAN tends to overstate metals' magnetism.", "r²SCAN": 3.45, "PBEsol": 3.66, "RPBE": 3.19}, {"member": "0.2 at.% more Ni", "note": "For the Ni antisite with a vacancy: The search found other magnetic states, lower by up to 0.84 eV in r²SCAN, 0.13 eV in PBEsol and 0.23 eV in RPBE. Their energies are used, but their structures weren't relaxed again. r²SCAN tends to overstate metals' magnetism. Among the single defects, which set the chemical potentials: The search found other magnetic states, lower by up to 0.41 eV in r²SCAN and 0.11 eV in RPBE. Their energies are used, but their structures weren't relaxed again. r²SCAN tends to overstate metals' magnetism.", "r²SCAN": 3.27, "PBEsol": 3.3, "RPBE": 2.8}], "agreement": {"margin": 0.05, "all methods": {"on_each_member's_sign": {"agree": 3, "disagree": 0}, "on_each_pair's_order": {"agree": 3, "disagree": 0}}, "PBEsol against r²SCAN": {"on_each_member's_sign": {"agree": 3, "disagree": 0}, "on_each_pair's_order": {"agree": 3, "disagree": 0}, "mean_difference": 0.133, "mean_absolute_difference_as_percent_of_the_mean_size": 4.5, "mean_absolute_difference_in_changes_between_members_as_percent_of_their_mean_size": 14.9}, "RPBE against r²SCAN": {"on_each_member's_sign": {"agree": 3, "disagree": 0}, "on_each_pair's_order": {"agree": 3, "disagree": 0}, "mean_difference": -0.337, "mean_absolute_difference_as_percent_of_the_mean_size": 11.3, "mean_absolute_difference_in_changes_between_members_as_percent_of_their_mean_size": 17.4}}}]}